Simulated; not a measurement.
{"material": "Fddd TiSi₂(111) on Cmce Ba₅Sb₄(001)", "family": "metals on semiconductors and insulators", "design": {"substrate": "Ba5Sb4", "film": "TiSi2", "fit": 1}, "method": "One abrupt interface between two stoichiometric slabs in vacuum, at 0 K, with the film strained to the substrate. Indices are on the axes of each space group's standard setting. Each crystal was relaxed beforehand in r²SCAN+rVV10 in VASP. The learned potential PET-MAD ranked its faces and endings, and with D3 chose the arrangement, and but for magnetic metals and some other magnets set the film's thinning and inner displacements and each slab's far face, which DFT holds as they are. r²SCAN+rVV10 in our DFT code (PAW, 480 eV, dipole correction) relaxed up to 6 Å on each side of the interface, and the same atoms of each slab alone, for up to three pairs of endings. The values are those of the pair with the highest work of separation less the cost of its two cuts, which is the potential's less what the bare slabs gain in DFT. Band edges are those of the unstrained bulk crystals in HSE06, plus any spin–orbit shift from r²SCAN in VASP, lined up by the atoms' potentials in each slab's middle, and followed to the interface along any field there.", "check_against_measurements": {"summary": "The barriers were compared with published measurements on 249 pairs, whatever face was measured and with a pair's two barriers related by its measured gap, and were 0.45 eV off for electrons and 0.53 for holes (root mean square), with the largest misses on wide gaps. Their differences between two substrates under one metal beat predicting none, though for electrons only narrowly without the gaps of over 5 eV, but those between two metals on one substrate didn't: they were 0.44 eV off against 0.38, though 70% of those measured at 0.2 eV or more had the right sign. The works were compared with those of 62 pairs, mostly from liquid drops on ceramics or glass and then raised by 28% (the median by which the solid metals' calculated surface energies exceed their liquids' measured surface tensions), and were 0.76 J/m² too high on average, most of all on nitrides, SiC and diamond, and their differences were worse than predicting none (1.04 against 0.54 J/m²). The dipole is unchecked. Where two metals' barriers were calculated to differ by 0.65 eV or more, the measured difference was typically a third of that, so a ranking of metals is the calculation's, and may not hold in real contacts. The 25 electron barriers that were calculated at 0.6 eV or less, with 1.5 eV or more for holes, were 0.5 eV too low on average. About a fifth of the library was added after this comparison: most of its magnets, ordered alloys and semimetals, every crystal of over 24 atoms, and those with Pr, Nd or a noble gas. Eleven electron barriers with those metals, seven of them Cr's, were then 0.77 eV off, or 0.43 without Cr on BN, which was 2.2 eV too low. Three more were stopped unfinished.", "properties": {"electron barrier": {"bar": "missed, with an error in a change of substrate of 0.63 eV, against a bar of 0.40 and 1.31 for predicting no change", "least_change_taken_as_resolved": "0.65 eV"}, "hole barrier": {"bar": "missed, with an error in a change of substrate of 0.80 eV, against a bar of 0.40 and 1.71 for predicting no change", "least_change_taken_as_resolved": "0.8 eV"}}, "failed": {"a barrier's change between two metals on one substrate": "an error of 0.44 eV, against a bar of 0.40 and 0.38 for predicting no change", "work of separation": "an error in a change of 1.04 J/m², against a bar of 0.45 and 0.54 for predicting no change"}}, "known_limit": "Against measurements of liquid metals on crystals with a gap, this method's works of separation did worse than predicting no change. They are those of ideal, clean faces, and can be many times the measured ones, above all on diamond, SiC and nitrides. Our DFT code often warns that a k-mesh, which is shifted off Γ, lacks the crystal's symmetry. For 107 bulk crystals with that warning, the HSE06 gaps were within 0.1 eV of VASP's. Its effect on the slabs is untested.", "warnings": ["Nothing tests how far the two crystals would react in time, or whether this interface could be grown. Other faces, endings or oxygen contents can give very different values."], "caution": "Some of these results are doubtful; see the notes after them.", "substrate": {"formula": "Ba5Sb4", "space_group": "Cmce", "lattice_lengths_A": [17.812, 9.064, 9.107], "face": "(001)", "cells_in_the_ending": 1, "outer_planes_before_relaxing": "Ba₂, Sb at 0.5 Å, BaSb₂ at 1.5 Å, Sb at 2.5 Å", "on_the_relaxed_bare_face": "each element's outermost atom lies at a depth of 0.0 Å for Ba and 0.4 Å for Sb", "hse06_gap_eV": 0.71, "r2scan_rvv10_gap_without_spin_orbit_coupling_eV": 0.46, "spin_orbit_coupling_included": true, "bare_ionisation_energy_eV": 2.46, "bare_electron_affinity_eV": 1.75}, "film": {"formula": "TiSi2", "space_group": "Fddd", "lattice_lengths_A": [4.777, 8.226, 8.508], "face": "(111)", "cells_in_the_ending": 1, "outer_planes_before_relaxing": "Si, Si at 0.9 Å, Ti at 1.3 Å, Ti at 2.2 Å (the cut goes through a plane of Si₂, and leaves it partly filled, with Si)", "on_the_relaxed_bare_face": "each element's outermost atom lies at a depth of 0.0 Å for Si and 1.0 Å for Ti", "note": "The lattice lengths are the unstrained crystal's, and the bare levels the strained film's.", "bare_work_function_eV": 4.6}, "fit": "7 cells of TiSi₂(111) on 2 of Ba₅Sb₄(001), with [11-2] along [1-10], in 161.5 Å² and 258 atoms; the film is strained by +4.4% and −1.8% in the plane and −0.5% along its normal", "values": {"electron_barrier_eV": 0.44, "hole_barrier_eV": 0.28, "work_of_separation_J_per_m2": 0.92, "shortest_distance_across_A": 2.73, "interface_dipole_eV": 2.41}, "standard_errors": {}, "definitions": {"electron_barrier_eV": "The substrate's conduction edge less the Fermi level.", "hole_barrier_eV": "The Fermi level less the substrate's valence edge.", "work_of_separation_J_per_m2": "The energy to part the interface into two relaxed slabs, with the film still strained.", "shortest_distance_across_A": "The shortest distance between an atom of the substrate and one of the film.", "interface_dipole_eV": "How far joining raises the film's levels against the substrate's, from where a common vacuum level puts them."}, "search": ["the learned potential PET-MAD, with D3's dispersion, relaxed 32 placings, and has a work of separation of 1.05 J/m² for this one", "Ba₅Sb₄ ends, before relaxing and in one cell of its face, in Ba₂, Sb at 0.5 Å, BaSb₂ at 1.5 Å, Sb at 2.5 Å", "TiSi₂ ends, before relaxing and in one cell of its face, in Si, Si at 0.9 Å, Ti at 1.3 Å, Ti at 2.2 Å (the cut goes through a plane of Si₂, and leaves it partly filled, with Si)"], "other_endings": [], "bonding": "shortest distance across 2.73 Å (Si–Sb, the film's atom first); contacts within 1.17 times their covalent radii and 0.7 Å of both atoms' shortest: Si–Sb 3.7 per nm² at 2.73–2.82 Å, Si–Ba 7.4 per nm² at 3.18–3.68 Å, Ti–Ba 3.1 per nm² at 3.45–4.01 Å", "structure": {"cell_A": [[4.532, 8.906, 0.0], [-13.596, 8.906, 0.0], [0.0, 0.0, 50.4]], "symbols": "Ba Ba Sb Ba Sb Sb Sb Ba Ba Ba Ba Sb Ba Sb Sb Sb Ba Ba Ba Ba Sb Ba Sb Sb Sb Ba Ba Ba Ba Sb Ba Sb Sb Sb Ba Ba Ba Ba Sb Ba Sb Sb Sb Ba Ba Ba Ba Sb Ba Sb Sb Sb Ba Ba Ba Ba Sb Ba Sb Sb Sb Ba Ba Ba Ba Sb Ba Sb Sb Sb Ba Ba Ba Ba Sb Ba Sb Sb Sb Ba Ba Ba Ba Sb Ba Sb Sb Sb Ba Ba Si Si Ti Ti Si Si Si Si Ti Ti Si Si Si Si Ti Ti Si Si Si Si Ti Ti Si Si Si Si Ti Ti Si Si Si Si Ti Ti Si Si Si Si Ti Ti Si Si Si Si Ti Ti Si Si Si Si Ti Ti Si Si Si Si Ti Ti Si Si Si Si Ti Ti Si Si Si Si Ti Ti Si Si Si Si Ti Ti Si Si Si Si Ti Ti Si Si Si Si Ti Ti Si Si Si Si Ti Ti Si Si Si Si Ti Ti Si Si Si Si Ti Ti Si Si Si Si Ti Ti Si Si Si Si Ti Ti Si Si Si Si Ti Ti Si Si Si Si Ti Ti Si Si Si Si Ti Ti Si Si Si Si Ti Ti Si Si Si Si Ti Ti Si Si Si Si Ti Ti Si Si Si Si Ti Ti Si Si Si Si Ti Ti Si Si", "substrate_atoms": 90, "positions_from_the_learned_potential_A": [[1.31, 6.17, 6.93], [-7.76, 11.66, 6.94], [-10.0, 8.92, 7.32], [-13.47, 8.91, 8.18], [-0.19, 3.47, 8.2], [-9.26, 14.36, 8.19], [-7.95, 8.91, 9.35], [-10.72, 11.51, 9.78], [-1.65, 6.31, 9.77], [-6.1, 11.47, 11.3], [2.97, 6.34, 11.3], [-12.57, 8.91, 11.74], [-9.06, 8.91, 12.77], [-0.0, 5.37, 12.77], [-9.06, 12.44, 12.77], [-5.56, 8.91, 13.8], [-2.99, 6.3, 14.28], [-12.06, 11.51, 14.28], [1.54, 6.3, 15.81], [-7.52, 11.51, 15.81], [-10.09, 8.91, 16.29], [0.0, 0.0, 17.32], [0.0, 3.54, 17.32], [-9.06, 14.27, 17.32], [-8.04, 8.91, 18.35], [-10.6, 11.51, 18.83], [-1.54, 6.3, 18.83], [-6.07, 11.51, 20.36], [2.99, 6.3, 20.36], [-12.57, 8.91, 20.84], [-9.06, 8.91, 21.87], [-0.0, 5.37, 21.87], [-9.06, 12.44, 21.87], [-5.56, 8.91, 22.9], [-2.95, 6.51, 23.41], [-12.01, 11.48, 23.39], [1.66, 6.34, 24.82], [-7.36, 11.35, 24.84], [-10.2, 8.73, 25.13], [-9.04, 17.76, 26.51], [0.2, 3.61, 26.59], [-9.03, 14.13, 26.47], [-8.06, 8.58, 27.01], [-10.42, 11.14, 27.64], [-1.1, 6.7, 27.67], [-7.75, 6.17, 6.93], [-3.23, 2.75, 6.94], [-0.94, 8.92, 7.32], [-4.41, 8.91, 8.18], [-4.72, 12.37, 8.2], [-4.72, 5.45, 8.19], [1.11, 8.91, 9.35], [-1.66, 11.51, 9.78], [-6.18, 15.21, 9.77], [-1.57, 2.56, 11.3], [-6.1, 6.34, 11.3], [-3.51, 8.91, 11.74], [0.0, 8.91, 12.77], [-4.53, 14.27, 12.77], [-4.53, 3.54, 12.77], [3.51, 8.91, 13.8], [-7.52, 15.21, 14.28], [-2.99, 11.51, 14.28], [-7.52, 6.3, 15.81], [-2.99, 2.6, 15.81], [-1.02, 8.91, 16.29], [-4.53, 8.91, 17.32], [-4.53, 12.44, 17.32], [-4.53, 5.37, 17.32], [1.02, 8.91, 18.35], [-1.54, 11.51, 18.83], [-6.07, 15.21, 18.83], [-1.54, 2.6, 20.36], [-6.07, 6.3, 20.36], [-3.51, 8.91, 20.84], [0.0, 8.91, 21.87], [-4.53, 14.27, 21.87], [-4.53, 3.54, 21.87], [3.51, 8.91, 22.9], [-7.52, 15.2, 23.33], [-3.0, 11.37, 23.33], [-7.2, 6.19, 24.72], [-2.71, 2.82, 24.74], [-0.97, 9.1, 25.18], [-4.63, 8.93, 27.56], [-4.3, 12.23, 26.4], [-4.16, 5.69, 26.51], [1.19, 9.21, 27.04], [-1.15, 11.86, 27.6], [-5.92, 14.87, 27.59], [1.07, 2.46, 43.47], [-0.65, 5.95, 42.85], [3.41, 7.27, 42.53], [1.54, 4.78, 41.72], [0.96, 7.35, 41.13], [-0.9, 4.83, 40.39], [-10.45, 15.01, 40.14], [1.34, 3.65, 39.16], [0.71, 6.17, 38.86], [3.39, 7.49, 37.94], [-10.8, 13.85, 37.64], [0.94, 7.51, 36.69], [0.49, 4.97, 36.44], [3.17, 6.26, 35.5], [-11.03, 12.63, 35.19], [0.7, 6.3, 34.28], [0.1, 3.75, 33.94], [-10.81, 14.0, 33.0], [2.29, 7.63, 32.77], [0.42, 5.12, 31.87], [-0.16, 7.71, 31.46], [-11.0, 12.79, 30.63], [1.81, 6.3, 30.26], [0.38, 4.34, 29.31], [1.07, 7.55, 43.47], [-0.65, 11.04, 42.85], [-1.12, 3.46, 42.53], [1.54, 9.86, 41.72], [-3.57, 3.53, 41.13], [-0.9, 9.92, 40.39], [-1.38, 2.28, 40.14], [1.34, 8.74, 39.16], [0.71, 11.26, 38.86], [-1.14, 3.67, 37.94], [2.79, 10.03, 37.64], [-3.59, 3.69, 36.69], [0.49, 10.06, 36.44], [-1.36, 2.45, 35.5], [2.57, 8.81, 35.19], [0.7, 11.4, 34.28], [0.09, 8.84, 33.97], [-1.78, 1.26, 32.99], [-2.22, 3.8, 32.77], [0.35, 10.24, 31.95], [-4.64, 3.92, 31.41], [2.48, 8.86, 30.58], [-2.63, 2.48, 30.38], [0.25, 9.64, 29.52], [-3.46, 3.73, 43.47], [-5.18, 7.22, 42.85], [-1.12, 8.55, 42.53], [-2.99, 6.05, 41.72], [-3.57, 8.62, 41.13], [-5.43, 6.1, 40.39], [-1.38, 7.37, 40.14], [-3.2, 4.92, 39.16], [-3.82, 7.44, 38.86], [-1.14, 8.76, 37.94], [-1.74, 6.22, 37.64], [-3.59, 8.78, 36.69], [-4.04, 6.24, 36.44], [-1.36, 7.54, 35.5], [-1.96, 5.0, 35.19], [-3.82, 7.58, 34.28], [-4.43, 5.02, 33.95], [-1.74, 6.34, 32.99], [-2.21, 8.91, 32.77], [-4.09, 6.41, 31.88], [-4.64, 8.95, 31.52], [-1.99, 5.04, 30.6], [-2.64, 7.65, 30.33], [-4.18, 5.9, 29.3], [-3.46, 8.82, 43.47], [-5.18, 12.31, 42.85], [-5.66, 4.73, 42.53], [-2.99, 11.14, 41.72], [-3.57, 13.71, 41.13], [-5.43, 11.19, 40.39], [-1.38, 12.46, 40.14], [-3.2, 10.01, 39.16], [-3.82, 12.53, 38.86], [-5.67, 4.94, 37.94], [-1.74, 11.31, 37.64], [-3.59, 13.87, 36.69], [-4.04, 11.33, 36.44], [-1.36, 12.63, 35.5], [-1.96, 10.08, 35.19], [-3.81, 12.67, 34.27], [-4.44, 10.12, 33.97], [-1.75, 11.48, 32.99], [-6.72, 5.14, 32.75], [-4.09, 11.49, 31.87], [-4.65, 14.05, 31.4], [-2.07, 10.21, 30.6], [-2.51, 12.84, 30.42], [-4.26, 11.86, 29.15], [-3.46, 13.91, 43.47], [-9.71, 8.49, 42.85], [-5.66, 9.82, 42.53], [-7.52, 7.32, 41.72], [-8.1, 9.89, 41.13], [-9.96, 7.38, 40.39], [-5.92, 8.65, 40.14], [-7.73, 6.2, 39.16], [-8.36, 8.71, 38.86], [-5.67, 10.03, 37.94], [-6.27, 7.49, 37.64], [-8.12, 10.05, 36.69], [-8.57, 7.51, 36.44], [-5.89, 8.81, 35.5], [-6.5, 6.27, 35.19], [-8.34, 8.86, 34.27], [-8.95, 6.28, 34.0], [-6.25, 7.65, 33.0], [-6.72, 10.22, 32.75], [-8.61, 7.62, 32.01], [-9.16, 10.17, 31.48], [-6.48, 6.5, 30.57], [-6.9, 9.15, 30.31], [-8.69, 7.79, 29.57], [-7.99, 10.09, 43.47], [-9.71, 13.58, 42.85], [-5.66, 14.91, 42.53], [-7.52, 12.41, 41.72], [-8.1, 14.98, 41.13], [-9.96, 12.47, 40.39], [-5.92, 13.74, 40.14], [-7.73, 11.29, 39.16], [-8.36, 13.8, 38.86], [-5.67, 15.12, 37.94], [-6.27, 12.58, 37.64], [-8.12, 15.14, 36.69], [-8.57, 12.6, 36.44], [-5.89, 13.9, 35.5], [-6.5, 11.36, 35.19], [-8.35, 13.93, 34.26], [-8.95, 11.39, 33.96], [-6.26, 12.75, 32.99], [-6.74, 15.3, 32.79], [-8.6, 12.73, 31.84], [-9.24, 15.33, 31.41], [-6.49, 11.62, 30.56], [-7.08, 14.15, 30.45], [-8.95, 13.57, 29.16], [-7.99, 15.18, 43.47], [-0.65, 0.86, 42.85], [-10.19, 11.09, 42.53], [-12.05, 8.59, 41.72], [0.96, 2.26, 41.13], [3.64, 8.65, 40.39], [-10.45, 9.92, 40.14], [-7.73, 16.38, 39.16], [-12.89, 9.98, 38.86], [-10.2, 11.3, 37.94], [-10.8, 8.76, 37.64], [0.94, 2.42, 36.69], [-13.11, 8.79, 36.44], [-10.42, 10.08, 35.5], [-11.03, 7.54, 35.19], [-12.89, 10.12, 34.28], [-8.98, 16.44, 33.99], [-10.81, 8.93, 33.03], [-11.26, 11.48, 32.8], [-13.2, 8.92, 32.01], [-0.16, 2.58, 31.42], [-11.01, 7.76, 30.68], [-11.55, 10.29, 30.52], [-8.7, 17.56, 29.68]], "relaxed_positions_A": [[1.31, 6.17, 6.93], [-7.76, 11.66, 6.94], [-10.0, 8.92, 7.32], [-13.47, 8.91, 8.18], [-0.19, 3.47, 8.2], [-9.26, 14.36, 8.19], [-7.95, 8.91, 9.35], [-10.72, 11.51, 9.78], [-1.65, 6.31, 9.77], [-6.1, 11.47, 11.3], [2.97, 6.34, 11.3], [-12.57, 8.91, 11.74], [-9.06, 8.91, 12.77], [0.0, 5.37, 12.77], [-9.06, 12.44, 12.77], [-5.56, 8.91, 13.8], [-2.99, 6.3, 14.28], [-12.06, 11.51, 14.28], [1.54, 6.3, 15.81], [-7.52, 11.51, 15.81], [-10.09, 8.91, 16.29], [0.0, 0.0, 17.32], [0.0, 3.54, 17.32], [-9.06, 14.27, 17.32], [-8.04, 8.91, 18.35], [-10.6, 11.51, 18.83], [-1.54, 6.3, 18.83], [-6.07, 11.51, 20.36], [2.99, 6.3, 20.36], [-12.57, 8.91, 20.84], [-9.06, 8.91, 21.87], [0.0, 5.37, 21.87], [-9.06, 12.44, 21.87], [-5.56, 8.91, 22.9], [-2.96, 6.5, 23.39], [-12.01, 11.47, 23.4], [1.62, 6.31, 24.85], [-7.38, 11.35, 24.86], [-10.24, 8.74, 25.11], [-9.08, 17.75, 26.54], [0.19, 3.58, 26.64], [-9.05, 14.13, 26.48], [-8.08, 8.6, 26.98], [-10.44, 11.1, 27.67], [-1.13, 6.68, 27.67], [-7.75, 6.17, 6.93], [-3.23, 2.75, 6.94], [-0.94, 8.92, 7.32], [-4.41, 8.91, 8.18], [-4.72, 12.37, 8.2], [-4.72, 5.45, 8.19], [1.11, 8.91, 9.35], [-1.66, 11.51, 9.78], [-6.18, 15.21, 9.77], [-1.57, 2.56, 11.3], [-6.1, 6.34, 11.3], [-3.51, 8.91, 11.74], [0.0, 8.91, 12.77], [-4.53, 14.27, 12.77], [-4.53, 3.54, 12.77], [3.51, 8.91, 13.8], [-7.52, 15.21, 14.28], [-2.99, 11.51, 14.28], [-7.52, 6.3, 15.81], [-2.99, 2.6, 15.81], [-1.02, 8.91, 16.29], [-4.53, 8.91, 17.32], [-4.53, 12.44, 17.32], [-4.53, 5.37, 17.32], [1.02, 8.91, 18.35], [-1.54, 11.51, 18.83], [-6.07, 15.21, 18.83], [-1.54, 2.6, 20.36], [-6.07, 6.3, 20.36], [-3.51, 8.91, 20.84], [0.0, 8.91, 21.87], [-4.53, 14.27, 21.87], [-4.53, 3.54, 21.87], [3.51, 8.91, 22.9], [-7.53, 15.2, 23.33], [-3.0, 11.38, 23.33], [-7.21, 6.2, 24.74], [-2.71, 2.84, 24.77], [-1.07, 9.08, 25.18], [-4.63, 8.96, 27.55], [-4.3, 12.24, 26.41], [-4.18, 5.68, 26.52], [1.15, 9.19, 26.97], [-1.15, 11.83, 27.6], [-5.92, 14.89, 27.6], [1.09, 2.49, 43.51], [-0.63, 5.98, 42.9], [3.43, 7.31, 42.58], [1.56, 4.81, 41.76], [0.98, 7.38, 41.18], [-0.87, 4.87, 40.43], [-10.43, 15.04, 40.19], [1.36, 3.69, 39.2], [0.73, 6.2, 38.9], [3.42, 7.52, 37.99], [-10.78, 13.89, 37.68], [0.96, 7.54, 36.74], [0.51, 5.0, 36.48], [3.19, 6.3, 35.54], [-11.01, 12.66, 35.24], [0.72, 6.32, 34.3], [0.14, 3.77, 33.98], [-10.79, 14.01, 33.03], [2.3, 7.63, 32.79], [0.43, 5.13, 31.87], [-0.13, 7.68, 31.5], [-10.98, 12.78, 30.64], [1.82, 6.32, 30.27], [0.38, 4.34, 29.33], [1.09, 7.58, 43.51], [-0.63, 11.07, 42.9], [-1.1, 3.49, 42.58], [1.56, 9.9, 41.76], [-3.55, 3.56, 41.18], [-0.87, 9.96, 40.43], [-1.36, 2.32, 40.19], [1.36, 8.78, 39.2], [0.73, 11.29, 38.9], [-1.12, 3.7, 37.99], [2.81, 10.07, 37.68], [-3.57, 3.73, 36.74], [0.51, 10.09, 36.48], [-1.34, 2.48, 35.54], [2.59, 8.85, 35.24], [0.72, 11.42, 34.31], [0.14, 8.86, 34.0], [-1.77, 1.28, 33.04], [-2.21, 3.81, 32.8], [0.37, 10.24, 31.94], [-4.61, 3.89, 31.44], [2.49, 8.88, 30.61], [-2.63, 2.49, 30.35], [0.24, 9.62, 29.52], [-3.44, 3.76, 43.51], [-5.16, 7.26, 42.9], [-1.1, 8.58, 42.58], [-2.97, 6.08, 41.76], [-3.55, 8.65, 41.18], [-5.41, 6.14, 40.43], [-1.36, 7.41, 40.19], [-3.17, 4.96, 39.2], [-3.8, 7.47, 38.9], [-1.12, 8.79, 37.99], [-1.72, 6.25, 37.68], [-3.57, 8.81, 36.74], [-4.02, 6.27, 36.48], [-1.34, 7.57, 35.54], [-1.94, 5.03, 35.24], [-3.81, 7.59, 34.3], [-4.39, 5.05, 33.99], [-1.73, 6.35, 33.03], [-2.2, 8.9, 32.8], [-4.1, 6.41, 31.89], [-4.63, 8.93, 31.56], [-1.98, 5.05, 30.62], [-2.63, 7.66, 30.35], [-4.21, 5.9, 29.33], [-3.44, 8.85, 43.51], [-5.16, 12.35, 42.9], [-5.64, 4.76, 42.58], [-2.97, 11.17, 41.76], [-3.55, 13.74, 41.18], [-5.41, 11.23, 40.43], [-1.36, 12.5, 40.19], [-3.17, 10.05, 39.2], [-3.8, 12.56, 38.9], [-5.65, 4.98, 37.99], [-1.72, 11.34, 37.68], [-3.57, 13.9, 36.74], [-4.02, 11.36, 36.48], [-1.34, 12.66, 35.54], [-1.94, 10.12, 35.24], [-3.79, 12.69, 34.29], [-4.4, 10.14, 34.0], [-1.73, 11.47, 33.01], [-6.72, 5.13, 32.77], [-4.08, 11.49, 31.86], [-4.64, 14.04, 31.41], [-2.05, 10.2, 30.62], [-2.5, 12.84, 30.43], [-4.29, 11.92, 29.15], [-3.44, 13.94, 43.51], [-9.69, 8.53, 42.9], [-5.64, 9.85, 42.58], [-7.5, 7.35, 41.76], [-8.08, 9.93, 41.18], [-9.94, 7.41, 40.43], [-5.89, 8.68, 40.19], [-7.71, 6.23, 39.2], [-8.34, 8.75, 38.9], [-5.65, 10.06, 37.99], [-6.25, 7.52, 37.68], [-8.1, 10.09, 36.74], [-8.55, 7.55, 36.48], [-5.87, 8.84, 35.54], [-6.48, 6.3, 35.24], [-8.33, 8.87, 34.29], [-8.92, 6.3, 34.03], [-6.25, 7.67, 33.04], [-6.71, 10.21, 32.77], [-8.59, 7.62, 32.01], [-9.16, 10.14, 31.5], [-6.48, 6.51, 30.58], [-6.9, 9.14, 30.32], [-8.72, 7.85, 29.59], [-7.97, 10.13, 43.51], [-9.69, 13.62, 42.9], [-5.64, 14.94, 42.58], [-7.5, 12.44, 41.76], [-8.08, 15.01, 41.18], [-9.94, 12.5, 40.43], [-5.89, 13.77, 40.19], [-7.71, 11.32, 39.2], [-8.34, 13.83, 38.9], [-5.65, 15.15, 37.99], [-6.25, 12.61, 37.68], [-8.1, 15.18, 36.74], [-8.55, 12.64, 36.48], [-5.87, 13.93, 35.54], [-6.48, 11.39, 35.24], [-8.34, 13.94, 34.29], [-8.91, 11.41, 33.98], [-6.24, 12.76, 33.03], [-6.76, 15.29, 32.82], [-8.59, 12.72, 31.83], [-9.22, 15.31, 31.44], [-6.46, 11.62, 30.57], [-7.09, 14.14, 30.45], [-8.95, 13.55, 29.15], [-7.97, 15.21, 43.51], [-0.63, 0.89, 42.9], [-10.17, 11.13, 42.58], [-12.03, 8.63, 41.76], [0.98, 2.29, 41.18], [3.66, 8.68, 40.43], [-10.43, 9.95, 40.19], [-7.71, 16.41, 39.2], [-12.87, 10.02, 38.9], [-10.18, 11.34, 37.99], [-10.78, 8.8, 37.68], [0.96, 2.45, 36.74], [-13.08, 8.82, 36.48], [-10.4, 10.11, 35.54], [-11.01, 7.57, 35.24], [-12.87, 10.14, 34.31], [-8.93, 16.46, 34.04], [-10.8, 8.94, 33.06], [-11.26, 11.48, 32.83], [-13.25, 8.93, 32.04], [-0.14, 2.56, 31.44], [-11.0, 7.73, 30.7], [-11.57, 10.27, 30.6], [-8.7, 17.53, 29.72]], "largest_force_eV_per_A": 0.036}, "notes_on_the_results": {"warnings": ["The joined cell has rearranged, moving an atom of Si in TiSi₂ by 2.0 Å, and another search could end elsewhere."]}, "run_times": ["structure search with the learned potential PET-MAD and D3 (258 atoms): 724 s on 16 vCPUs (AMD EPYC).", "r²SCAN+rVV10 potentials and edges of a bulk crystal in our DFT code (18 atoms): 13 s on 16 vCPUs (AMD EPYC).", "HSE06 band edges of a bulk crystal in our DFT code (18 atoms): 25 s on 16 vCPUs (AMD EPYC).", "r²SCAN+rVV10 relaxation of a slab in our DFT code, 3 runs (90 to 258 atoms): 109 to 1,316 s each on 16 vCPUs (AMD EPYC).", "r²SCAN+rVV10 single point of a slab in our DFT code (258 atoms): 501 s on 60 vCPUs (Intel Xeon).", "r²SCAN+rVV10 single point of a slab in our DFT code, 2 runs (90 to 168 atoms): 140 to 165 s each on 16 vCPUs (AMD EPYC, Intel Xeon)."]}